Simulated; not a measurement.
{"material": "amorphous Ge₂₃Si₁₆As₇Se₂₉.₇S₂₄.₃", "family": "chalcogenide glasses", "design": {"Ge": 23, "As": 7, "Sb": 0, "Si": 16, "Ga": 0, "chalcogens": {"Se": 55, "S": 45}}, "nominal_atomic_percent": {"Ge": 23, "Si": 16, "As": 7, "Se": 29.7, "S": 24.3}, "method": "One small cell of this glass, which a learned potential quenched from the melt. r²SCAN-D3 in the DFT code relaxed the atoms without spin, in a cell whose volume the potential had set, and HSE06 was run on the result. A gap lies between a cell's highest filled and lowest empty levels at Γ. The gap without tail states leaves about four orbitals per hundred atoms out of each band. The formation energy is from the elements' crystals, with no correction. The quench is many orders of magnitude faster than any real melt's, and the glass has no hydrogen or pores, so a deposited film may be denser or lighter. This composition may crystallise or unmix when it is really melted. In tests r²SCAN-D3 lowered the potential's resting cells by 20 to 75 meV/atom, so the potential's structures are approximate.", "check_against_measurements": "None of these values has been checked against measurements.", "atoms_in_the_cell": {"As": 6, "Ge": 18, "S": 19, "Se": 24, "Si": 13}, "shows_crystalline_order": false, "formation_energy_ev_per_atom": -0.296, "r2scan_gap_ev": 1.386, "r2scan_gap_without_tail_states_ev": 2.107, "hse06_gap_ev": 1.752, "hse06_gap_without_tail_states_ev": 2.593, "relaxation": {"converged": true, "steps": 24, "energy_change_ev": -2.267, "largest_force_left_ev_per_angstrom": 0.041}, "structure_from_the_learned_potential": {"cubic_cell_side_angstrom": 13.142, "positions_angstrom": {"As": [[5.363, 2.951, 11.377], [10.703, 10.375, 3.398], [5.276, 8.456, 3.997], [3.806, 11.552, 2.55], [5.344, 9.705, 1.849], [10.911, 3.42, 3.949]], "Ge": [[3.309, 6.651, 4.009], [12.013, 1.303, 4.508], [9.591, 9.894, 5.571], [9.025, 8.485, 8.422], [6.99, 5.649, 7.39], [10.24, 12.722, 4.404], [4.085, 10.433, 4.84], [10.557, 4.393, 6.199], [2.264, 2.386, 4.367], [2.132, 10.712, 0.683], [7.128, 9.332, 5.62], [2.14, 9.728, 6.178], [12.6, 8.413, 4.08], [10.089, 6.772, 0.706], [5.09, 0.262, 1.211], [10.982, 8.172, 6.699], [3.56, 8.045, 9.057], [0.756, 12.294, 7.555]], "S": [[3.081, 1.306, 0.494], [2.231, 3.14, 7.904], [3.842, 1.765, 10.224], [1.237, 9.179, 2.459], [2.933, 12.901, 6.933], [11.498, 12.958, 11.094], [6.822, 8.076, 7.65], [1.761, 12.433, 10.992], [7.772, 4.611, 12.824], [8.675, 10.191, 9.927], [10.431, 3.307, 10.658], [9.568, 1.733, 0.213], [8.322, 0.668, 3.737], [2.319, 9.988, 8.381], [3.571, 8.897, 11.27], [2.297, 6.466, 0.357], [0.115, 11.937, 0.874], [0.347, 10.969, 5.636], [12.582, 1.498, 6.718]], "Se": [[12.193, 4.8, 7.879], [4.704, 5.545, 5.985], [6.661, 7.98, 12.125], [10.078, 9.459, 13.104], [7.318, 4.165, 3.655], [9.805, 12.018, 6.638], [1.613, 7.438, 5.737], [0.102, 2.176, 12.734], [4.048, 3.182, 3.022], [8.857, 2.797, 6.796], [12.2, 6.549, 2.241], [5.865, 11.295, 6.161], [0.922, 4.311, 4.761], [0.035, 8.581, 12.203], [7.331, 11.045, 2.27], [5.784, 5.146, 9.794], [9.416, 6.721, 10.307], [9.513, 6.469, 5.732], [7.24, 1.782, 10.517], [5.44, 2.016, 6.363], [1.763, 6.433, 9.723], [8.469, 7.363, 2.48], [5.119, 12.088, 12.244], [0.885, 0.801, 3.337]], "Si": [[3.156, 1.798, 6.506], [0.15, 13.081, 12.256], [5.389, 3.698, 4.801], [8.68, 8.709, 11.405], [3.436, 0.374, 11.789], [11.173, 1.752, 11.936], [8.741, 2.586, 4.497], [2.003, 7.568, 11.654], [8.986, 9.497, 2.036], [7.358, 6.0, 11.217], [0.438, 3.41, 6.791], [0.682, 7.683, 1.063], [8.696, 2.93, 11.827]]}}, "structure_relaxed_by_dft": {"cubic_cell_side_angstrom": 13.142, "positions_angstrom": {"As": [[5.516, 3.002, 11.642], [10.636, 10.638, 3.264], [5.177, 8.595, 3.808], [3.683, 11.579, 2.345], [5.193, 9.754, 1.593], [10.736, 3.56, 3.907]], "Ge": [[3.346, 6.72, 3.932], [11.845, 1.418, 4.457], [9.542, 9.847, 5.35], [8.758, 8.073, 8.297], [7.182, 6.22, 7.33], [10.081, 12.791, 4.34], [4.107, 10.654, 4.614], [10.307, 4.279, 6.22], [2.006, 2.435, 4.414], [2.014, 10.603, 0.565], [7.016, 9.639, 5.219], [2.25, 9.926, 6.068], [12.808, 8.814, 4.485], [10.285, 6.925, 0.841], [5.203, 0.302, 1.226], [10.727, 8.114, 6.695], [3.375, 7.706, 9.051], [0.903, 12.04, 7.957]], "S": [[3.353, 1.474, 0.259], [1.966, 3.066, 8.061], [4.389, 1.738, 10.14], [1.287, 9.137, 2.344], [2.934, 12.916, 7.122], [11.619, 13.093, 11.05], [6.635, 8.546, 7.186], [1.917, 12.541, 10.798], [8.06, 4.652, 0.161], [8.813, 9.867, 9.765], [10.16, 3.151, 10.786], [10.255, 1.872, 0.643], [8.251, 0.726, 3.569], [2.358, 10.064, 8.271], [3.504, 8.569, 11.202], [2.211, 6.272, 0.422], [0.168, 12.042, 0.694], [0.319, 10.944, 5.537], [12.519, 1.453, 6.612]], "Se": [[11.923, 4.816, 7.882], [4.473, 5.616, 5.844], [6.815, 7.741, 12.025], [10.093, 9.632, 13.014], [7.088, 4.082, 3.676], [9.628, 11.968, 6.519], [1.738, 7.621, 5.697], [0.402, 2.364, 12.409], [3.809, 3.103, 3.045], [8.722, 2.586, 6.793], [12.215, 6.498, 2.357], [5.913, 11.699, 5.732], [0.759, 4.409, 4.891], [13.108, 8.353, 12.184], [7.178, 11.079, 2.071], [6.666, 4.487, 9.956], [9.847, 6.552, 10.756], [9.202, 6.35, 5.664], [7.261, 1.369, 12.008], [5.191, 2.157, 6.471], [1.716, 6.017, 9.817], [8.504, 7.595, 2.532], [5.138, 11.929, 12.288], [0.632, 0.993, 3.133]], "Si": [[2.908, 1.8, 6.589], [0.351, 0.071, 12.1], [5.126, 3.713, 4.808], [8.846, 8.551, 11.375], [3.671, 0.364, 11.646], [11.403, 1.87, 11.952], [8.615, 2.595, 4.485], [1.931, 7.257, 11.662], [8.924, 9.68, 1.891], [7.79, 5.757, 11.469], [0.249, 3.409, 6.861], [0.612, 7.546, 1.081], [8.886, 2.842, 12.488]]}}, "run_times": ["a learned potential's quench at 0.5 K/ps in LAMMPS, 4 melts to a run, 4 runs (399 to 400 atoms): 4,728 to 6,853 s each on 4 vCPUs (AMD EPYC, Intel Xeon).", "a learned potential's quench of 6 small cells in LAMMPS (82 atoms): 358 s on 4 vCPUs (AMD EPYC).", "r²SCAN-D3 relaxation, 6 runs (77 to 83 atoms): 83 to 392 s each on 16 vCPUs (AMD EPYC, Intel Xeon).", "r²SCAN-D3 single point, 6 runs (77 to 83 atoms): 11 to 19 s each on 16 vCPUs (AMD EPYC, Intel Xeon).", "HSE06 single point, 6 runs (77 to 83 atoms): 22 to 50 s each on 16 vCPUs (AMD EPYC, Intel Xeon)."]}